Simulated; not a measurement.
{"material": "amorphous Ge₃₆Sb₆Te₅₈", "family": "chalcogenide glasses", "design": {"Ge": 36, "As": 0, "Sb": 6, "Si": 0, "Ga": 0, "chalcogens": {"Te": 100}}, "nominal_atomic_percent": {"Ge": 36, "Sb": 6, "Te": 58.0}, "method": "One small cell of this glass, which a learned potential quenched from the melt. r²SCAN-D3 in the DFT code relaxed the atoms without spin, in a cell whose volume the potential had set, and HSE06 was run on the result. A gap lies between a cell's highest filled and lowest empty levels at Γ. The gap without tail states leaves about four orbitals per hundred atoms out of each band. The formation energy is from the elements' crystals, with no correction. The quench is many orders of magnitude faster than any real melt's, and the glass has no hydrogen or pores, so a deposited film may be denser or lighter. This composition may crystallise or unmix when it is really melted. In tests r²SCAN-D3 lowered the potential's resting cells by 20 to 75 meV/atom, so the potential's structures are approximate.", "check_against_measurements": "None of these values has been checked against measurements.", "atoms_in_the_cell": {"Ge": 29, "Sb": 4, "Te": 46}, "shows_crystalline_order": false, "formation_energy_ev_per_atom": 0.031, "r2scan_gap_ev": 0.273, "r2scan_gap_without_tail_states_ev": 0.924, "hse06_gap_ev": 0.433, "hse06_gap_without_tail_states_ev": 1.212, "relaxation": {"converged": true, "steps": 34, "energy_change_ev": -2.476, "largest_force_left_ev_per_angstrom": 0.048}, "structure_from_the_learned_potential": {"cubic_cell_side_angstrom": 13.633, "positions_angstrom": {"Ge": [[9.663, 5.296, 2.262], [11.488, 10.707, 6.654], [12.678, 7.658, 12.335], [4.094, 11.142, 9.278], [2.759, 4.743, 9.455], [1.881, 0.418, 8.338], [11.314, 2.287, 9.973], [6.072, 4.827, 3.484], [3.416, 0.471, 11.485], [6.749, 7.669, 0.824], [2.467, 0.09, 5.52], [9.041, 4.134, 7.459], [5.633, 0.67, 3.415], [6.283, 13.189, 13.026], [4.424, 2.878, 3.472], [3.347, 7.738, 11.922], [10.477, 2.959, 5.744], [12.906, 0.361, 7.113], [0.459, 9.422, 8.861], [11.504, 6.922, 6.418], [9.087, 13.369, 8.32], [11.501, 4.608, 12.674], [1.063, 3.606, 4.529], [6.497, 11.728, 6.113], [8.677, 2.105, 0.647], [5.805, 6.949, 9.361], [1.724, 8.607, 5.245], [5.546, 8.685, 4.268], [6.591, 10.716, 10.194]], "Sb": [[9.881, 6.487, 8.576], [10.954, 12.051, 1.586], [13.391, 11.473, 3.153], [3.011, 6.595, 1.832]], "Te": [[9.981, 9.34, 1.406], [3.613, 12.657, 3.259], [8.077, 10.627, 7.931], [8.189, 12.493, 11.418], [7.519, 10.673, 3.996], [6.613, 4.559, 6.456], [11.375, 9.683, 9.108], [3.43, 8.058, 9.177], [4.629, 0.247, 9.049], [8.904, 4.825, 13.094], [10.66, 8.927, 4.975], [8.627, 2.536, 9.492], [7.045, 7.319, 7.046], [5.333, 1.938, 12.736], [0.427, 8.698, 2.89], [1.13, 9.245, 12.229], [12.595, 2.22, 12.893], [3.631, 6.419, 4.598], [4.571, 9.116, 1.688], [10.488, 13.111, 5.888], [12.529, 3.054, 7.568], [6.632, 0.678, 5.887], [4.118, 10.764, 6.535], [2.247, 3.272, 2.086], [12.691, 6.121, 0.827], [10.476, 9.121, 12.336], [2.098, 5.37, 11.987], [1.18, 12.489, 0.939], [3.341, 2.73, 5.909], [12.251, 5.788, 10.352], [0.418, 6.994, 7.06], [11.248, 1.799, 1.64], [4.314, 11.546, 12.598], [0.142, 0.997, 4.41], [5.399, 5.299, 0.728], [8.233, 3.13, 3.161], [5.414, 4.464, 10.013], [7.789, 7.081, 3.342], [7.464, 13.169, 1.748], [0.489, 10.993, 6.476], [11.508, 13.244, 9.642], [11.564, 5.086, 4.49], [1.438, 11.959, 9.983], [12.602, 12.038, 12.931], [7.087, 8.29, 11.197], [1.512, 2.299, 10.243]]}}, "structure_relaxed_by_dft": {"cubic_cell_side_angstrom": 13.633, "positions_angstrom": {"Ge": [[9.16, 6.091, 0.953], [11.278, 10.646, 6.759], [12.389, 7.654, 12.418], [4.317, 11.485, 9.276], [2.523, 4.809, 9.466], [2.293, 0.503, 8.41], [12.048, 2.405, 9.729], [6.089, 4.815, 2.639], [3.683, 0.54, 11.801], [6.444, 8.025, 0.905], [2.636, 0.152, 5.388], [9.382, 3.91, 7.425], [5.838, 0.618, 3.419], [6.656, 13.299, 13.325], [4.669, 2.855, 3.238], [3.035, 7.582, 12.018], [10.779, 2.907, 5.578], [13.101, 0.173, 6.927], [0.226, 9.371, 8.98], [11.381, 6.868, 6.531], [9.711, 13.148, 8.879], [11.42, 4.436, 12.393], [1.371, 3.697, 4.216], [6.442, 11.618, 6.178], [8.94, 2.156, 0.589], [5.537, 6.928, 9.371], [1.634, 8.368, 5.345], [4.922, 8.816, 4.259], [6.35, 10.709, 10.616]], "Sb": [[9.9, 6.291, 8.716], [11.329, 11.92, 2.131], [0.533, 11.613, 2.969], [2.264, 6.874, 1.914]], "Te": [[10.146, 9.337, 1.726], [3.787, 12.63, 3.187], [7.689, 10.278, 7.99], [8.288, 12.388, 11.475], [7.016, 10.539, 3.908], [6.952, 4.315, 6.482], [11.074, 9.792, 9.273], [3.218, 8.175, 9.307], [4.955, 0.514, 9.269], [8.832, 4.681, 12.297], [10.309, 8.876, 5.178], [9.216, 2.194, 9.437], [6.875, 7.119, 7.067], [5.738, 2.031, 13.105], [0.163, 8.396, 3.057], [0.914, 9.101, 12.717], [12.298, 2.008, 12.7], [3.003, 6.038, 4.529], [3.962, 9.132, 1.687], [10.513, 13.131, 6.103], [12.944, 2.957, 7.179], [6.746, 0.629, 5.903], [3.954, 10.993, 6.709], [2.541, 3.009, 1.816], [12.035, 5.926, 0.841], [10.239, 9.223, 12.567], [1.682, 5.238, 12.023], [1.184, 12.676, 0.442], [3.558, 2.73, 5.663], [12.381, 5.743, 10.275], [0.235, 7.03, 7.301], [11.51, 2.176, 1.75], [4.738, 11.637, 12.941], [0.216, 0.67, 4.237], [5.45, 5.608, 0.244], [8.531, 3.845, 2.622], [5.171, 4.43, 9.96], [6.963, 7.123, 3.597], [7.975, 13.437, 2.004], [0.254, 10.862, 6.619], [12.323, 13.325, 9.692], [11.324, 5.284, 4.491], [1.878, 12.042, 10.132], [12.255, 11.997, 13.099], [6.793, 8.166, 11.356], [1.659, 2.309, 10.237]]}}, "run_times": ["a learned potential's quench at 0.5 K/ps in LAMMPS, 4 melts to a run, 4 runs (400 atoms): 7,089 to 7,245 s each on 4 vCPUs (Intel Xeon).", "a learned potential's quench of 6 small cells in LAMMPS (79 atoms): 246 s on 4 vCPUs (Intel Xeon).", "r²SCAN-D3 relaxation, 6 runs (79 to 82 atoms): 192 to 476 s each on 16 vCPUs (AMD EPYC, Intel Xeon).", "r²SCAN-D3 single point, 6 runs (79 to 82 atoms): 9 to 22 s each on 16 vCPUs (AMD EPYC, Intel Xeon).", "HSE06 single point, 6 runs (79 to 82 atoms): 30 to 93 s each on 16 vCPUs (AMD EPYC, Intel Xeon)."]}